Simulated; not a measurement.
{"material": "I4₁/amd CaCrO₄(100) on I-42d CuGaS₂(101)", "family": "junctions of semiconductors and insulators", "design": {"substrate": "CuGaS2", "film": "CaCrO4", "fit": 1}, "method": "One abrupt interface between two stoichiometric slabs in vacuum, at 0 K, with the film strained to the substrate. Indices are on the axes of each space group's standard setting. Each crystal was relaxed beforehand in r²SCAN+rVV10 in VASP. The learned potential PET-MAD ranked its faces and endings, and with D3 chose the arrangement, and but for magnetic metals and some other magnets set the film's thinning and inner displacements and each slab's far face, which DFT holds as they are. r²SCAN+rVV10 in our DFT code (PAW, 480 eV, dipole correction) relaxed up to 6 Å on each side of the interface, and the same atoms of each slab alone, for up to three pairs of endings. The values are those of the pair with the highest work of separation less the cost of its two cuts, which is the potential's less what the bare slabs gain in DFT. Band edges are those of the unstrained bulk crystals in HSE06, plus any spin–orbit shift from r²SCAN in VASP, lined up by the atoms' potentials in each slab's middle, and followed to the interface along any field there.", "check_against_measurements": {"summary": "The valence offsets were compared with published measurements on 103 pairs, whatever face was measured, and the conduction offsets on 40, many of them derived from measured gaps. They were 0.91 and 0.93 eV off (root mean square). Half of the valence offsets were within 0.38 eV, but 19 missed by over 1 eV, and the worst by 3.9 eV. Sorted afterwards, those with a face that is said to be made neutral by a partly filled plane, or with a warning of a field, did no better than predicting no change, and those with a gap of over 6 eV were about 1.2 eV off. The work and the dipole are unchecked. About a fifth of the library was added after this comparison: most of its magnets, ordered alloys and semimetals, every crystal of over 24 atoms, and those with Pr, Nd or a noble gas.", "properties": {"valence offset": {"bar": "missed, with a mean error in a change of 0.92 eV, against a bar of 0.35 and 1.76 for predicting no change", "least_change_taken_as_resolved": "0.95 eV"}, "conduction offset": {"bar": "missed, with a mean error in a change of 0.70 eV, against a bar of 0.35 and 1.42 for predicting no change", "least_change_taken_as_resolved": "0.95 eV"}}}, "known_limit": "Our DFT code often warns that a k-mesh, which is shifted off Γ, lacks the crystal's symmetry. For 107 bulk crystals with that warning, the HSE06 gaps were within 0.1 eV of VASP's. Its effect on the slabs is untested.", "warnings": ["Nothing tests how far the two crystals would react in time, or whether this interface could be grown. Other faces, endings or oxygen contents can give very different values."], "caution": "Some of these results are doubtful; see the notes after them.", "substrate": {"formula": "CuGaS2", "space_group": "I-42d", "lattice_lengths_A": [5.306, 5.306, 10.462], "face": "(101)", "cells_in_the_ending": 1, "outer_planes_before_relaxing": "S, Ga at 0.6 Å, S at 1.2 Å, Ga at 1.8 Å", "on_the_relaxed_bare_face": "each element's outermost atom lies at a depth of 0.0 Å for S, 1.1 Å for Ga and 2.9 Å for Cu", "hse06_gap_eV": 2.18, "r2scan_rvv10_gap_without_spin_orbit_coupling_eV": 1.28, "spin_orbit_coupling_included": true, "bare_ionisation_energy_eV": 6.1, "bare_electron_affinity_eV": 3.92}, "film": {"formula": "CaCrO4", "space_group": "I4_1/amd", "lattice_lengths_A": [7.217, 7.217, 6.256], "face": "(100)", "cells_in_the_ending": 1, "outer_planes_before_relaxing": "O₂, Ca₂Cr₂O₄ at 1.3 Å, O₂ at 2.6 Å", "on_the_relaxed_bare_face": "each element's outermost atom lies at a depth of 0.0 Å for O, 1.2 Å for Cr and 1.4 Å for Ca", "note": "The lattice lengths are the unstrained crystal's, and the bare levels the strained film's.", "hse06_gap_eV": 3.56, "r2scan_rvv10_gap_without_spin_orbit_coupling_eV": 2.47, "spin_orbit_coupling_included": false, "bare_ionisation_energy_eV": 8.54, "bare_electron_affinity_eV": 4.98}, "fit": "2 cells of CaCrO₄(100) on 3 of CuGaS₂(101), with [001] along [11-1], in 93.4 Å² and 240 atoms; the film is strained by +3.0% and +0.4% in the plane and −0.7% along its normal", "values": {"valence_offset_eV": -2.79, "conduction_offset_eV": -1.42, "work_of_separation_J_per_m2": 0.38, "shortest_distance_across_A": 1.94, "interface_dipole_eV": -0.36, "alignment": "staggered (type II), with the lower conduction edge in CaCrO₄ and the higher valence edge in CuGaS₂"}, "standard_errors": {"valence_offset_eV": 0.2, "conduction_offset_eV": 0.2, "interface_dipole_eV": 0.2}, "definitions": {"valence_offset_eV": "The film's valence edge less the substrate's.", "conduction_offset_eV": "The film's conduction edge less the substrate's.", "work_of_separation_J_per_m2": "The energy to part the interface into two relaxed slabs, with the film still strained.", "shortest_distance_across_A": "The shortest distance between an atom of the substrate and one of the film.", "interface_dipole_eV": "How far joining raises the film's levels against the substrate's, from where a common vacuum level puts them.", "standard_errors": "Rough allowances for tied endings, a field in a slab, charge in r²SCAN's bands or a semimetal's gap on the k-mesh. They aren't statistical, and leave out the method's own error."}, "search": ["the learned potential PET-MAD, with D3's dispersion, relaxed 32 placings of 2 pairs of endings, and has a work of separation of 0.45 J/m² for this one", "CuGaS₂ ends, before relaxing and in one cell of its face, in S, Ga at 0.6 Å, S at 1.2 Å, Ga at 1.8 Å", "CaCrO₄ ends, before relaxing and in one cell of its face, in O₂, Ca₂Cr₂O₄ at 1.3 Å, O₂ at 2.6 Å"], "other_endings": ["in the same DFT with CuGaS₂ ending in Cu, S at 0.6 Å, Cu at 1.2 Å, S at 1.8 Å, which ranks 0.04 J/m² behind: valence offset −2.66 eV, conduction offset −1.28 eV, dipole −0.04 eV and work of separation 0.35 J/m², with a bare ionisation energy of 5.91 eV for CuGaS₂ and O–Cu nearest across (its joined cell's furthest atom, of Cu, moved 0.95 Å; less sure, for charge in r²SCAN's own bands)"], "bonding": "shortest distance across 1.94 Å (O–Ga, the film's atom first); contacts within 1.17 times their covalent radii and 0.7 Å of both atoms' shortest: O–Ga 2.1 per nm² at 1.94–1.96 Å, Ca–S 2.1 per nm² at 2.86–2.91 Å", "structure": {"cell_A": [[-2.653, 5.865, 0.0], [-13.264, -5.865, 0.0], [0.0, 0.0, 56.0]], "symbols": "Cu S Cu S Ga S Ga S Cu S Cu S Ga S Ga S Cu S Cu S Ga S Ga S Cu S Cu S Ga S Ga S Cu S Cu S Ga S Ga S Cu S Cu S Ga S Ga S Cu S Cu S Ga S Ga S Cu S Cu S Ga S Ga S Cu S Cu S Ga S Ga S Cu S Cu S Ga S Ga S Cu S Cu S Ga S Ga S Cu S Cu S Ga S Ga S Cu S Cu S Ga S Ga S Cu S Cu S Ga S Ga S Cu S Cu S Ga S Ga S O O Ca Ca Cr Cr O O O O O O O O Ca Ca Cr Cr O O O O O O O O Ca Ca Cr Cr O O O O O O O O Ca Ca Cr Cr O O O O O O O O Ca Ca Cr Cr O O O O O O O O Ca Ca Cr Cr O O O O O O O O Ca Ca Cr Cr O O O O O O O O Ca Ca Cr Cr O O O O O O O O Ca Ca Cr Cr O O O O O O O O Ca Ca Cr Cr O O O O O O", "substrate_atoms": 120, "positions_from_the_learned_potential_A": [[-5.38, 0.27, 8.01], [-6.95, 1.56, 7.46], [-5.61, 2.85, 8.66], [-3.88, -0.92, 8.96], [-7.87, 0.96, 9.41], [-9.25, 2.68, 10.12], [-5.31, -1.38, 10.71], [-6.64, 0.38, 11.29], [-5.3, 2.14, 11.87], [-6.63, 3.9, 12.47], [-2.65, -0.2, 13.06], [-9.28, 1.56, 13.65], [-7.96, 3.33, 14.24], [-3.98, 5.1, 14.84], [-5.31, 1.0, 15.43], [-6.63, 2.77, 16.02], [-5.31, 4.53, 16.61], [-9.28, 0.43, 17.2], [-7.96, 2.2, 17.79], [-3.98, 3.96, 18.38], [-5.31, -0.13, 18.98], [-6.63, 1.63, 19.57], [-5.31, 3.4, 20.16], [-3.98, -0.7, 20.75], [-7.96, 1.07, 21.34], [-9.28, 2.83, 21.93], [-5.31, -1.27, 22.52], [-6.63, 0.5, 23.11], [-5.31, 2.27, 23.71], [-6.63, 4.03, 24.3], [-2.64, -0.06, 24.91], [-9.24, 1.69, 25.44], [-7.93, 3.43, 26.08], [-3.99, 5.27, 26.69], [-5.28, 1.16, 27.19], [-6.58, 2.93, 27.82], [-2.78, -1.04, 28.47], [-9.2, 0.43, 28.98], [-7.92, 2.17, 29.52], [-4.05, 4.42, 30.15], [-13.34, -5.6, 8.01], [-1.65, 1.56, 7.46], [-13.57, -3.01, 8.66], [-14.5, -0.92, 8.96], [-2.57, 0.96, 9.41], [-3.94, 2.68, 10.12], [-2.66, 4.49, 10.71], [-1.33, 0.38, 11.29], [-13.26, -3.73, 11.87], [-14.59, -1.97, 12.47], [-13.26, -0.2, 13.06], [-3.98, 1.56, 13.65], [-2.65, 3.33, 14.24], [-11.94, -0.77, 14.84], [-13.26, -4.87, 15.43], [-1.33, 2.77, 16.02], [-13.26, -1.33, 16.61], [-3.98, 0.43, 17.2], [-2.65, 2.2, 17.79], [-11.94, -1.9, 18.38], [-2.65, 5.73, 18.98], [-1.33, 1.63, 19.57], [-13.26, -2.47, 20.16], [-14.59, -0.7, 20.75], [-2.65, 1.07, 21.34], [-3.98, 2.83, 21.93], [-2.65, 4.6, 22.52], [-1.33, 0.5, 23.11], [-13.26, -3.6, 23.71], [-14.59, -1.83, 24.3], [-13.27, -0.06, 24.89], [-3.94, 1.74, 25.45], [-2.62, 3.5, 26.16], [-11.99, -0.67, 26.63], [-13.26, -4.7, 27.4], [-1.39, 2.9, 28.0], [-13.31, -1.15, 28.5], [-4.17, 0.62, 29.08], [-3.03, 2.5, 29.62], [-11.62, -1.55, 29.88], [-10.68, 0.27, 8.01], [-12.26, 1.56, 7.46], [-8.26, -3.01, 8.66], [-9.19, -0.92, 8.96], [-13.18, 0.96, 9.41], [-11.9, -3.18, 10.12], [-10.62, -1.38, 10.71], [-11.95, 0.38, 11.29], [-10.61, 2.14, 11.87], [-9.28, -1.97, 12.47], [-7.96, -0.2, 13.06], [-11.94, -4.3, 13.65], [-10.61, -2.53, 14.24], [-6.63, -0.77, 14.84], [-10.61, 1.0, 15.43], [-9.28, -3.1, 16.02], [-7.96, -1.33, 16.61], [-14.59, 0.43, 17.2], [-10.61, -3.67, 17.79], [-6.63, -1.9, 18.38], [-10.61, -0.13, 18.98], [-11.94, 1.63, 19.57], [-7.96, -2.47, 20.16], [-9.28, -0.7, 20.75], [-13.26, 1.07, 21.34], [-11.94, -3.03, 21.93], [-10.61, -1.27, 22.52], [-11.94, 0.5, 23.11], [-10.61, 2.27, 23.71], [-9.29, -1.83, 24.3], [-7.92, -0.1, 24.93], [-11.97, -4.18, 25.51], [-10.6, -2.43, 26.14], [-6.57, -0.66, 26.66], [-10.46, 0.93, 27.19], [-9.06, -3.08, 27.71], [-7.81, -1.27, 28.54], [-11.95, -5.27, 29.21], [-10.9, -3.34, 28.92], [-6.56, -2.01, 30.27], [-6.67, 0.45, 48.54], [-3.5, 2.25, 48.54], [-4.39, 4.22, 47.18], [-5.79, -1.52, 47.18], [-7.1, 1.39, 47.31], [-3.08, 1.31, 47.31], [-15.34, -1.13, 47.36], [-1.47, 0.9, 47.36], [-6.32, 2.85, 47.34], [-3.86, -0.15, 47.34], [-3.48, 2.23, 45.98], [-6.7, 0.47, 45.98], [-4.67, 4.81, 44.97], [-5.51, -2.11, 44.96], [-6.41, -0.12, 43.71], [-3.76, 2.82, 43.71], [-2.46, -0.11, 43.69], [-7.72, 2.82, 43.69], [-4.05, 0.29, 43.72], [-6.13, 2.41, 43.72], [-1.65, 1.31, 43.68], [-15.16, -1.54, 43.68], [-12.06, -5.07, 42.38], [-4.75, 4.84, 42.38], [-6.74, 0.44, 41.46], [-3.44, 2.27, 41.46], [-4.41, 4.28, 40.12], [-5.77, -1.58, 40.12], [-7.06, 1.36, 40.12], [-3.12, 1.35, 40.12], [-15.28, -1.21, 40.12], [-1.53, 0.99, 40.12], [-6.23, 2.79, 40.12], [-3.94, -0.09, 40.12], [-3.44, 2.27, 38.79], [-6.74, 0.44, 38.79], [-4.75, 4.84, 37.87], [-5.42, -2.13, 37.87], [-6.42, -0.09, 36.57], [-3.74, 2.83, 36.55], [-2.47, -0.12, 36.56], [-7.71, 2.86, 36.53], [-4.06, 0.32, 36.52], [-6.13, 2.42, 36.48], [-1.66, 1.3, 36.52], [-15.16, -1.54, 36.53], [-12.03, -5.02, 35.28], [-4.73, 4.78, 35.29], [-6.48, 0.57, 33.62], [-3.48, 2.3, 34.06], [-4.31, 4.36, 33.08], [-5.64, -1.46, 33.06], [-7.07, 1.7, 32.61], [-2.82, 1.33, 32.91], [-15.25, -1.11, 33.03], [-1.29, 0.88, 33.26], [-6.3, 3.12, 32.87], [-3.66, -0.05, 32.74], [-2.77, 2.15, 31.47], [-6.92, 1.38, 30.97], [-13.31, -2.48, 48.54], [-10.13, -0.68, 48.54], [-11.02, 1.28, 47.18], [-12.42, -4.45, 47.18], [-13.73, -1.55, 47.31], [-9.71, -1.62, 47.31], [-8.71, 1.8, 47.36], [-8.1, -2.03, 47.36], [-12.95, -0.08, 47.34], [-10.49, -3.08, 47.34], [-10.11, -0.71, 45.98], [-13.33, -2.46, 45.98], [-11.3, 1.88, 44.97], [-12.14, -5.04, 44.96], [-13.04, -3.05, 43.71], [-10.4, -0.11, 43.71], [-9.09, -3.05, 43.69], [-14.35, -0.12, 43.69], [-10.68, -2.64, 43.72], [-12.76, -0.52, 43.72], [-8.28, -1.62, 43.68], [-8.53, 1.39, 43.68], [-5.42, -2.13, 42.38], [-11.38, 1.9, 42.38], [-13.37, -2.49, 41.46], [-10.07, -0.67, 41.46], [-11.04, 1.35, 40.12], [-12.4, -4.51, 40.12], [-13.69, -1.58, 40.12], [-9.75, -1.59, 40.12], [-8.65, 1.72, 40.12], [-8.16, -1.95, 40.12], [-12.87, -0.14, 40.12], [-10.58, -3.02, 40.12], [-10.07, -0.67, 38.79], [-13.37, -2.5, 38.79], [-11.38, 1.9, 37.87], [-12.06, -5.07, 37.87], [-13.0, -3.08, 36.6], [-10.42, -0.07, 36.62], [-9.08, -3.02, 36.57], [-14.32, -0.12, 36.57], [-10.67, -2.61, 36.57], [-12.74, -0.54, 36.6], [-8.26, -1.6, 36.57], [-8.51, 1.43, 36.47], [-5.47, -2.0, 35.29], [-11.34, 1.9, 35.29], [-13.15, -2.38, 34.32], [-10.16, -0.67, 34.33], [-10.94, 1.31, 33.09], [-12.18, -4.48, 33.06], [-13.66, -1.57, 32.97], [-9.56, -1.51, 33.04], [-8.64, 2.01, 32.93], [-7.97, -1.9, 33.24], [-12.84, -0.13, 32.74], [-10.31, -2.98, 32.77], [-9.75, -0.47, 31.83], [-13.42, -2.65, 31.8]], "relaxed_positions_A": [[-5.38, 0.27, 8.01], [-6.95, 1.56, 7.46], [-5.61, 2.85, 8.66], [-3.88, -0.92, 8.96], [-7.87, 0.96, 9.41], [-9.25, 2.68, 10.12], [-5.31, -1.38, 10.71], [-6.64, 0.38, 11.29], [-5.3, 2.14, 11.87], [-6.63, 3.9, 12.47], [-2.65, -0.2, 13.06], [-9.28, 1.56, 13.65], [-7.96, 3.33, 14.24], [-3.98, 5.1, 14.84], [-5.31, 1.0, 15.43], [-6.63, 2.77, 16.02], [-5.31, 4.53, 16.61], [-9.28, 0.43, 17.2], [-7.96, 2.2, 17.79], [-3.98, 3.96, 18.38], [-5.31, -0.13, 18.98], [-6.63, 1.63, 19.57], [-5.31, 3.4, 20.16], [-3.98, -0.7, 20.75], [-7.96, 1.07, 21.34], [-9.28, 2.83, 21.93], [-5.31, -1.27, 22.52], [-6.63, 0.5, 23.11], [-5.31, 2.27, 23.71], [-6.63, 4.03, 24.3], [-2.65, -0.06, 24.9], [-9.25, 1.68, 25.45], [-7.94, 3.44, 26.07], [-4.0, 5.27, 26.68], [-5.3, 1.16, 27.22], [-6.6, 2.94, 27.83], [-2.78, -1.03, 28.45], [-9.23, 0.43, 28.98], [-7.93, 2.17, 29.51], [-4.04, 4.41, 30.14], [-13.34, -5.6, 8.01], [-1.65, 1.56, 7.46], [-13.57, -3.01, 8.66], [-14.5, -0.92, 8.96], [-2.57, 0.96, 9.41], [-3.94, 2.68, 10.12], [-2.66, 4.49, 10.71], [-1.33, 0.38, 11.29], [-13.26, -3.73, 11.87], [-14.59, -1.97, 12.47], [-13.26, -0.2, 13.06], [-3.98, 1.56, 13.65], [-2.65, 3.33, 14.24], [-11.94, -0.77, 14.84], [-13.26, -4.87, 15.43], [-1.33, 2.77, 16.02], [-13.26, -1.33, 16.61], [-3.98, 0.43, 17.2], [-2.65, 2.2, 17.79], [-11.94, -1.9, 18.38], [-2.65, 5.73, 18.98], [-1.33, 1.63, 19.57], [-13.26, -2.47, 20.16], [-14.59, -0.7, 20.75], [-2.65, 1.07, 21.34], [-3.98, 2.83, 21.93], [-2.65, 4.6, 22.52], [-1.33, 0.5, 23.11], [-13.26, -3.6, 23.71], [-14.59, -1.83, 24.3], [-13.28, -0.06, 24.88], [-3.96, 1.73, 25.47], [-2.63, 3.5, 26.14], [-11.99, -0.68, 26.63], [-13.28, -4.7, 27.38], [-1.39, 2.91, 27.99], [-13.31, -1.14, 28.5], [-4.18, 0.62, 29.12], [-3.02, 2.5, 29.58], [-11.65, -1.56, 29.92], [-10.68, 0.27, 8.01], [-12.26, 1.56, 7.46], [-8.26, -3.01, 8.66], [-9.19, -0.92, 8.96], [-13.18, 0.96, 9.41], [-11.9, -3.18, 10.12], [-10.62, -1.38, 10.71], [-11.95, 0.38, 11.29], [-10.61, 2.14, 11.87], [-9.28, -1.97, 12.47], [-7.96, -0.2, 13.06], [-11.94, -4.3, 13.65], [-10.61, -2.53, 14.24], [-6.63, -0.77, 14.84], [-10.61, 1.0, 15.43], [-9.28, -3.1, 16.02], [-7.96, -1.33, 16.61], [-14.59, 0.43, 17.2], [-10.61, -3.67, 17.79], [-6.63, -1.9, 18.38], [-10.61, -0.13, 18.98], [-11.94, 1.63, 19.57], [-7.96, -2.47, 20.16], [-9.28, -0.7, 20.75], [-13.26, 1.07, 21.34], [-11.94, -3.03, 21.93], [-10.61, -1.27, 22.52], [-11.94, 0.5, 23.11], [-10.61, 2.27, 23.71], [-9.29, -1.83, 24.3], [-7.93, -0.09, 24.91], [-11.97, -4.18, 25.51], [-10.58, -2.43, 26.12], [-6.58, -0.65, 26.66], [-10.49, 0.93, 27.19], [-9.07, -3.07, 27.71], [-7.84, -1.26, 28.51], [-11.96, -5.26, 29.21], [-10.91, -3.33, 28.91], [-6.62, -2.05, 30.26], [-6.66, 0.47, 48.45], [-3.48, 2.27, 48.45], [-4.37, 4.23, 47.08], [-5.77, -1.5, 47.08], [-7.08, 1.4, 47.22], [-3.06, 1.33, 47.22], [-15.32, -1.11, 47.26], [-1.45, 0.91, 47.26], [-6.3, 2.86, 47.25], [-3.84, -0.13, 47.25], [-3.46, 2.24, 45.89], [-6.68, 0.49, 45.89], [-4.65, 4.83, 44.87], [-5.49, -2.09, 44.87], [-6.39, -0.1, 43.62], [-3.75, 2.83, 43.62], [-2.44, -0.1, 43.59], [-7.7, 2.83, 43.59], [-4.03, 0.31, 43.63], [-6.11, 2.43, 43.63], [-1.63, 1.33, 43.58], [-15.14, -1.53, 43.58], [-12.04, -5.05, 42.28], [-4.73, 4.85, 42.28], [-6.72, 0.45, 41.36], [-3.42, 2.28, 41.36], [-4.39, 4.3, 40.03], [-5.75, -1.57, 40.03], [-7.04, 1.37, 40.03], [-3.1, 1.36, 40.03], [-15.26, -1.2, 40.03], [-1.51, 1.0, 40.03], [-6.22, 2.81, 40.03], [-3.93, -0.08, 40.03], [-3.42, 2.28, 38.7], [-6.72, 0.45, 38.7], [-4.74, 4.85, 37.78], [-5.41, -2.12, 37.78], [-6.42, -0.05, 36.43], [-3.73, 2.85, 36.43], [-2.46, -0.1, 36.47], [-7.7, 2.88, 36.43], [-4.04, 0.34, 36.43], [-6.11, 2.44, 36.38], [-1.63, 1.32, 36.44], [-15.14, -1.51, 36.43], [-12.0, -4.99, 35.19], [-4.71, 4.8, 35.2], [-6.49, 0.59, 33.64], [-3.45, 2.33, 34.05], [-4.24, 4.34, 32.99], [-5.67, -1.41, 32.94], [-7.07, 1.73, 32.61], [-2.79, 1.36, 32.89], [-15.23, -1.07, 33.06], [-1.26, 0.89, 33.23], [-6.29, 3.16, 32.86], [-3.65, -0.02, 32.7], [-2.76, 2.2, 31.47], [-6.92, 1.39, 30.99], [-13.29, -2.47, 48.45], [-10.12, -0.67, 48.45], [-11.0, 1.3, 47.08], [-12.4, -4.44, 47.08], [-13.71, -1.53, 47.22], [-9.69, -1.6, 47.22], [-8.69, 1.82, 47.26], [-8.09, -2.02, 47.26], [-12.93, -0.07, 47.25], [-10.47, -3.07, 47.25], [-10.09, -0.69, 45.89], [-13.32, -2.44, 45.89], [-11.28, 1.9, 44.87], [-12.12, -5.02, 44.87], [-13.03, -3.03, 43.62], [-10.38, -0.1, 43.62], [-9.07, -3.03, 43.59], [-14.34, -0.1, 43.59], [-10.66, -2.63, 43.63], [-12.75, -0.5, 43.63], [-8.26, -1.6, 43.58], [-8.51, 1.41, 43.58], [-5.41, -2.12, 42.28], [-11.37, 1.92, 42.28], [-13.36, -2.48, 41.36], [-10.05, -0.65, 41.36], [-11.02, 1.37, 40.03], [-12.38, -4.5, 40.03], [-13.67, -1.56, 40.03], [-9.73, -1.57, 40.03], [-8.63, 1.73, 40.03], [-8.14, -1.93, 40.03], [-12.85, -0.12, 40.03], [-10.56, -3.01, 40.03], [-10.05, -0.65, 38.7], [-13.36, -2.48, 38.7], [-11.37, 1.92, 37.78], [-12.04, -5.05, 37.78], [-13.0, -3.05, 36.47], [-10.4, -0.06, 36.49], [-9.07, -3.01, 36.48], [-14.3, -0.1, 36.47], [-10.65, -2.6, 36.48], [-12.72, -0.52, 36.51], [-8.24, -1.59, 36.48], [-8.5, 1.45, 36.37], [-5.46, -1.97, 35.19], [-11.34, 1.9, 35.2], [-13.08, -2.36, 34.27], [-10.19, -0.68, 34.29], [-10.95, 1.31, 32.99], [-12.2, -4.38, 32.96], [-13.64, -1.53, 32.96], [-9.54, -1.54, 33.03], [-8.64, 2.04, 32.92], [-7.96, -1.91, 33.27], [-12.83, -0.1, 32.68], [-10.28, -3.01, 32.73], [-9.69, -0.51, 31.81], [-13.44, -2.59, 31.76]], "largest_force_eV_per_A": 0.058}, "notes_on_the_results": {"warnings": ["In the slab of CaCrO₄, the elements' potentials have shifted from the bulk's by amounts that differ by 0.45 eV, and their mean places its edges.", "In r²SCAN's narrower gaps the two crystals' bands overlap, so charge that passes between them may make the offsets too small."]}, "run_times": ["structure search with the learned potential PET-MAD and D3 (240 atoms): 772 s on 16 vCPUs (AMD EPYC).", "r²SCAN+rVV10 potentials and edges of a bulk crystal in our DFT code, 2 runs (8 to 12 atoms): 6 to 7 s each on 16 vCPUs (AMD EPYC, Intel Xeon).", "HSE06 band edges of a bulk crystal in our DFT code, 2 runs (8 to 12 atoms): 11 s each on 16 vCPUs (AMD EPYC, Intel Xeon).", "r²SCAN+rVV10 relaxation of a slab in our DFT code, 7 runs (120 to 240 atoms): 202 to 4,713 s each on 16 vCPUs (AMD EPYC, Intel Xeon).", "r²SCAN+rVV10 single point of a slab in our DFT code, 5 runs (120 to 240 atoms): 74 to 714 s each on 16 vCPUs (AMD EPYC, Intel Xeon)."]}